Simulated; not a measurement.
{"subject": "Diffusion of the Al interstitial along the coincidence interface of NiAl(110) with Ru(0001)", "series": ["Interstitials diffusing along the coincidence interface of NiAl(110) with Ru(0001), in which the moving element changes", "Diffusion of the Al interstitial along interfaces of NiAl (CsCl type), in which the liner or cap changes"], "method": "Plane-wave PAW r²SCAN, at a cutoff of 480 eV, with no spin–orbit coupling, zero-point energy, tunnelling or entropy. The periodic cell has 172 sites and one defect, 8.1 Å from its images. Its size is fixed, as are the atoms at its second interface, 14.3 Å away through the NiAl and 8.7 Å on the other side. The perfect crystal's cell has 128 sites, and meshes that are about as dense. A learned potential proposed the defect's forms and the hops between them, some of several atoms at once, from 4.5 Å into the NiAl, where heights are negative, to 1.0 Å beyond the interface. An optimiser of ours then relaxed on r²SCAN's forces the forms that might be lowest, and the forms and saddles of the lowest routes, aiming at 0.03 eV/Å, on 4 k-points and with a Gaussian smearing of 0.25 eV. Those runs had no spin. For some lesser hop it found only a path that stays under the route's top, and no saddle. Each relaxed hop was traced from end to end, in steps that move no atom by more than about 1 Å, so a short one may have no points but its ends and its top. No frequencies were calculated. Each energy is a single point on 25 k-points, with a search for lower electronic states, extrapolated from a smearing of 0.15 eV. There the program solves a few k-points and interpolates to the rest, and the search's trials take a coarser mesh. The other methods are such single points on r²SCAN's deciding structures, on 25 k-points, scaled to their own volume of NiAl: PBEsol (360 eV, lengths × 0.9993) and RPBE (360 eV, lengths × 1.0186). Lengths, charges and moments are r²SCAN's. A route is a chain of hops that carries the defect on without end, at least partly along the named direction, and its migration barrier is its highest point over that defect's lowest form. Forms with Al on the other element's site, beside an extra atom of that, were sought too, and a barrier counts from one if it's lowest. Hops to them weren't sought systematically, though any that turned up count, and that atom wasn't followed away. The clean interface has the crystal's composition, and a strongly bound defect may mean that a real one doesn't. Each migration barrier counts from the lowest state in its own cell, so where the interface binds the mover it can have a higher one than the crystal and still carry more.", "known_errors": "In random cases without a gap, a second search, twice as hard and on another potential, changed the easiest direction's value by 0.03 eV on average (2% of the mean value), and by over 0.1 eV in 4 of 32, and the other direction's by 0.02 eV on average (1% of the mean value), and by over 0.1 eV in 3 of 32. In tests, mostly of metals' grain boundaries, a new search in a cell of about twice the area changed the easiest direction's value by 0.15 eV on average (8% of the mean value), and by over 0.1 eV in 7 of 12, and the other direction's by 0.13 eV on average (6% of the mean value), and by over 0.1 eV in 3 of 11. One ordered boundary or interface at 0 K isn't a real one, which is more disordered and has many routes.", "lab_check": "This sort missed its lab check, of activation energies along wires' interfaces. Differences between liners or caps were off by 0.39 eV, or 128% of their measured size. Real liners and caps are often amorphous, and ours are crystals.", "clean_interface": {"method": "r²SCAN", "surface_cells_of_wire_and_partner": [8, 15], "angle_between_their_shortest_lattice_vectors_deg": 30.0, "wire_strain_percent": 0, "partner_principal_strains_percent": [-0.2, -2.2], "wire_thickness_A": 14.3, "partner_thickness_A": 8.7, "wire_atoms_in_a_full_layer": 16, "wire_atoms_added_at_the_interface": 0, "wires_outer_layers": [{"atoms": 16, "spacing_from_the_partners_first_layer_A": 2.24}], "pairs_across_the_interface": {"Al-Ru": {"shortest_A": 2.43, "within_3.2_A": {"pairs_per_nm2": 25.9, "mean_A": 2.75}}, "Ni-Ru": {"shortest_A": 2.44, "within_3.24_A": {"pairs_per_nm2": 24.8, "mean_A": 2.77}}}, "work_of_separation_J_m2": 3.7, "work_of_parting_one_layer_within_the_wire_J_m2": 3.58, "found_by": "learned potentials' searches over translations and the number of the wire's formula units, with the lowest forms relaxed in r²SCAN. The orientation and termination were chosen, and the interface was kept sharp."}, "doubts": ["Some of these results are doubtful; see the notes after them."], "in_the_perfect_crystal": [{"defect": "the Al interstitial", "searched": {"PET-MAD": {"starts": 152, "forms": 9, "paths": 242}, "r²SCAN": {"forms": 5, "paths": 5, "further_tops_looked_at": 36}}, "forms": [{"form": "A", "antisites": ["Al on Ni"], "atoms_between_sites": ["Ni", "Ni"], "Al_atom_farthest_off_a_site": {"neighbours_A": {"Ni": [2.25, 2.65, 2.68, 2.83, 2.87, 2.87], "Al": [2.57, 2.57, 2.58, 2.58, 2.66, 2.66, 2.79, 2.79]}, "next_atom_beyond_those_A": 3.77, "Voronoi_volume_A3": 12.4, "from_the_nearest_Al_site_A": 2.39, "Bader_charge_e": 0.84}, "host_atoms_well_off_their_sites": 3, "over_the_lowest_form_eV": {"r²SCAN": 0.0}}, {"form": "B", "atoms_between_sites": ["Al", "Al"], "Al_atom_farthest_off_a_site": {"neighbours_A": {"Ni": [2.16, 2.16, 2.53, 2.53, 2.53, 2.53], "Al": [2.24, 2.44, 2.44]}, "next_atom_beyond_those_A": 2.87, "Voronoi_volume_A3": 10.5, "from_the_nearest_Al_site_A": 1.12}, "host_atoms_well_off_their_sites": 2, "over_the_lowest_form_eV": {"r²SCAN": 0.22}}, {"form": "C", "antisites": ["Al on Ni"], "atoms_between_sites": ["Ni", "Ni"], "Al_atom_farthest_off_a_site": {"neighbours_A": {"Al": [2.56, 2.56, 2.63, 2.63, 2.63, 2.63, 2.7, 2.7], "Ni": [2.67, 2.67, 2.68, 2.94, 2.95, 2.95, 2.96]}, "next_atom_beyond_those_A": 4.06, "Voronoi_volume_A3": 13.0, "from_the_nearest_Al_site_A": 2.32}, "host_atoms_well_off_their_sites": 3, "over_the_lowest_form_eV": {"r²SCAN": 0.35}}, {"form": "D", "antisites": ["Al on Ni"], "atoms_between_sites": ["Ni", "Ni"], "Al_atom_farthest_off_a_site": {"neighbours_A": {"Al": [2.61, 2.61, 2.61, 2.61, 2.61, 2.61, 2.61, 2.61], "Ni": [2.76, 2.77, 2.79, 2.8, 2.84, 2.84]}, "next_atom_beyond_those_A": 4.05, "Voronoi_volume_A3": 12.8, "from_the_nearest_Al_site_A": 2.45, "Bader_charge_e": 0.05}, "host_atoms_well_off_their_sites": 3, "over_the_lowest_form_eV": {"r²SCAN": 0.42}}, {"form": "E", "antisites": ["Al on Ni"], "atoms_between_sites": ["Ni", "Ni"], "Al_atom_farthest_off_a_site": {"neighbours_A": {"Al": [2.6, 2.6, 2.6, 2.6, 2.61, 2.61, 2.61, 2.61], "Ni": [2.65, 2.65, 2.81, 2.81, 2.83, 2.84]}, "next_atom_beyond_those_A": 4.06, "Voronoi_volume_A3": 12.6, "from_the_nearest_Al_site_A": 2.48, "Bader_charge_e": 0.61}, "host_atoms_well_off_their_sites": 3, "over_the_lowest_form_eV": {"r²SCAN": 0.46}}], "main_hops": [{"hop": 1, "between_forms": ["B", "B"], "atoms_that_move_A": [["Al", 1.69], ["Al", 0.98], ["Al", 0.98]], "Al_at_the_top": {"neighbours_A": {"Ni": [2.07, 2.3, 2.37, 2.56], "Al": [2.27, 2.38, 2.58, 2.69]}, "next_atom_beyond_those_A": 2.73, "Voronoi_volume_A3": 10.9}, "top_over_its_two_ends_eV": {"r²SCAN": [0.15, 0.15]}, "top_over_the_lowest_form_eV": {"r²SCAN": 0.37}}], "lowest_route_in_any_direction": {"hops_in_a_repeat": 2, "repeat_A": 5.73, "highest_hop": 1, "migration_barrier_eV": {"r²SCAN": 0.37, "PBEsol": 0.33, "RPBE": 0.29}}}], "at_the_interface": [{"defect": "the Al interstitial", "searched": {"PET-MAD": {"starts": 372, "forms": 44, "paths": 362}, "r²SCAN": {"forms": 13, "paths": 8, "further_tops_looked_at": 17}}, "forms": [{"form": "A", "antisites": ["Al on Ni"], "atoms_between_sites": ["Ni", "Ni"], "Al_atom_farthest_off_a_site": {"height_A": -0.9, "neighbours_A": {"Ru": [2.47, 2.59, 2.59], "Ni": [2.5, 2.5, 2.97, 2.97], "Al": [2.55, 2.73, 2.73, 2.75, 2.76, 2.93]}, "next_atom_beyond_those_A": 3.49, "Voronoi_volume_A3": 13.2, "from_the_nearest_Al_site_A": 2.45, "Bader_charge_e": 1.52}, "host_atoms_well_off_their_sites": 3, "over_the_lowest_form_eV": {"r²SCAN": 0.0}}, {"form": "B", "atoms_between_sites": ["Al", "Ni"], "Al_atom_farthest_off_a_site": {"height_A": -0.85, "neighbours_A": {"Ni": [2.15, 2.42, 2.51], "Al": [2.37, 2.45, 2.78], "Ru": [2.43, 2.54, 2.73]}, "next_atom_beyond_those_A": 2.9, "Voronoi_volume_A3": 11.9, "from_the_nearest_Al_site_A": 1.78, "Bader_charge_e": 1.85}, "host_atoms_well_off_their_sites": 2, "over_the_lowest_form_eV": {"r²SCAN": 0.11}}, {"form": "C", "antisites": ["Al on Ni"], "atoms_between_sites": ["Al", "Al", "Ni", "Ni"], "Al_atom_farthest_off_a_site": {"height_A": -0.91, "neighbours_A": {"Ni": [2.49, 2.49, 2.92, 2.93], "Ru": [2.53, 2.53, 2.64], "Al": [2.58, 2.69, 2.69, 2.8, 2.81, 2.87]}, "next_atom_beyond_those_A": 3.44, "Voronoi_volume_A3": 13.2, "from_the_nearest_Al_site_A": 2.45, "Bader_charge_e": 1.53}, "host_atoms_well_off_their_sites": 3, "over_the_lowest_form_eV": {"r²SCAN": 0.15}}, {"form": "D", "atoms_between_sites": ["Al", "Al", "Ni"], "Al_atom_farthest_off_a_site": {"height_A": -0.86, "neighbours_A": {"Ni": [2.14, 2.44, 2.49], "Al": [2.36, 2.48, 2.73], "Ru": [2.41, 2.62, 2.68]}, "next_atom_beyond_those_A": 2.96, "Voronoi_volume_A3": 12.0, "from_the_nearest_Al_site_A": 1.51}, "host_atoms_well_off_their_sites": 3, "over_the_lowest_form_eV": {"r²SCAN": 0.28}}, {"form": "E", "atoms_between_sites": ["Al", "Al", "Ni", "Ni"], "Al_atom_farthest_off_a_site": {"height_A": -0.71, "neighbours_A": {"Ni": [2.13, 2.22], "Ru": [2.37, 2.5, 2.59], "Al": [2.37, 2.58]}, "next_atom_beyond_those_A": 2.76, "Voronoi_volume_A3": 11.7, "from_the_nearest_Al_site_A": 2.03}, "host_atoms_well_off_their_sites": 2, "over_the_lowest_form_eV": {"r²SCAN": 0.29}}, {"form": "F", "atoms_between_sites": ["Al", "Al", "Ni"], "Al_atom_farthest_off_a_site": {"height_A": -0.87, "neighbours_A": {"Ni": [2.15, 2.42, 2.49], "Al": [2.38, 2.46, 2.75], "Ru": [2.43, 2.54, 2.76]}, "next_atom_beyond_those_A": 2.91, "Voronoi_volume_A3": 11.9, "from_the_nearest_Al_site_A": 1.7}, "host_atoms_well_off_their_sites": 2, "over_the_lowest_form_eV": {"r²SCAN": 0.32}}, {"form": "G", "atoms_between_sites": ["Al", "Al", "Ni", "Ni"], "Al_atom_farthest_off_a_site": {"height_A": -0.75, "neighbours_A": {"Ni": [2.17, 2.21], "Al": [2.36, 2.56], "Ru": [2.37, 2.49, 2.73]}, "next_atom_beyond_those_A": 2.8, "Voronoi_volume_A3": 11.9, "from_the_nearest_Al_site_A": 2.01}, "host_atoms_well_off_their_sites": 4, "over_the_lowest_form_eV": {"r²SCAN": 0.32}}, {"form": "H", "atoms_between_sites": ["Al", "Al", "Ni"], "Al_atom_farthest_off_a_site": {"height_A": -0.77, "neighbours_A": {"Ni": [2.12, 2.21, 2.68], "Al": [2.38, 2.57], "Ru": [2.4, 2.41]}, "next_atom_beyond_those_A": 2.77, "Voronoi_volume_A3": 11.6, "from_the_nearest_Al_site_A": 1.63, "Bader_charge_e": 1.84}, "host_atoms_well_off_their_sites": 2, "over_the_lowest_form_eV": {"r²SCAN": 0.38}}, {"form": "I", "atoms_between_sites": ["Al", "Al", "Ni"], "Al_atom_farthest_off_a_site": {"height_A": -0.8, "neighbours_A": {"Ni": [2.13, 2.2, 2.69], "Al": [2.38, 2.55], "Ru": [2.4, 2.43]}, "next_atom_beyond_those_A": 2.78, "Voronoi_volume_A3": 11.6, "from_the_nearest_Al_site_A": 1.58, "Bader_charge_e": 1.83}, "host_atoms_well_off_their_sites": 2, "over_the_lowest_form_eV": {"r²SCAN": 0.43}}, {"form": "J", "atoms_between_sites": ["Al", "Al", "Al", "Ni", "Ni"], "Al_atom_farthest_off_a_site": {"height_A": -0.87, "neighbours_A": {"Ni": [2.15, 2.42, 2.48], "Al": [2.39, 2.45], "Ru": [2.46, 2.46]}, "next_atom_beyond_those_A": 2.78, "Voronoi_volume_A3": 11.8, "from_the_nearest_Al_site_A": 1.7}, "host_atoms_well_off_their_sites": 2, "over_the_lowest_form_eV": {"r²SCAN": 0.57}}], "main_hops": [{"hop": 1, "between_forms": ["B", "D"], "atoms_that_move_A": [["Ni", 1.35], ["Ni", 1.34], ["Al", 1.2], ["Al", 1.17], ["Al", 0.98]], "Ni_at_the_top": {"height_A": -1.08, "neighbours_A": {"Al": [2.16, 2.17, 2.34, 2.42], "Ni": [2.45, 2.48], "Ru": [2.52]}, "next_atom_beyond_those_A": 2.8, "Voronoi_volume_A3": 11.4, "Bader_charge_e": -1.57}, "top_over_its_two_ends_eV": {"r²SCAN": [0.33, 0.16]}, "top_over_the_lowest_form_eV": {"r²SCAN": 0.44}}, {"hop": 2, "between_forms": ["I", "F"], "atoms_that_move_A": [["Al", 1.48], ["Al", 1.22], ["Ni", 1.14], ["Ni", 0.85]], "Al_at_the_top": {"height_A": -0.87, "neighbours_A": {"Ni": [2.17, 2.31, 2.55], "Al": [2.33, 2.63, 2.72], "Ru": [2.47, 2.55, 2.66]}, "next_atom_beyond_those_A": 2.9, "Voronoi_volume_A3": 11.7, "Bader_charge_e": 1.86}, "top": "A saddle that converged only to 0.21 eV/Å.", "top_over_its_two_ends_eV": {"r²SCAN": [0.13, 0.24]}, "top_over_the_lowest_form_eV": {"r²SCAN": 0.56}}, {"hop": 3, "between_forms": ["I", "D"], "atoms_that_move_A": [["Al", 2.17], ["Ni", 1.9], ["Al", 0.96]], "Al_at_the_top": {"height_A": -0.69, "neighbours_A": {"Ni": [2.13, 2.15], "Ru": [2.34, 2.55, 2.56], "Al": [2.57, 2.58, 2.58]}, "next_atom_beyond_those_A": 3.22, "Voronoi_volume_A3": 12.2, "Bader_charge_e": 1.82}, "top_over_its_two_ends_eV": {"r²SCAN": [0.13, 0.28]}, "top_over_the_lowest_form_eV": {"r²SCAN": 0.56}}, {"hop": 4, "between_forms": ["J", "G"], "atoms_that_move_A": [["Al", 1.59], ["Ni", 1.28], ["Al", 0.99], ["Al", 0.89]], "Al_at_the_top": {"height_A": -0.89, "neighbours_A": {"Ni": [2.13, 2.4, 2.46], "Al": [2.38, 2.52, 2.67, 2.87], "Ru": [2.44, 2.48, 2.91]}, "next_atom_beyond_those_A": 3.22, "Voronoi_volume_A3": 11.7}, "top_over_its_two_ends_eV": {"r²SCAN": [0.03, 0.28]}, "top_over_the_lowest_form_eV": {"r²SCAN": 0.6}}, {"hop": 5, "between_forms": ["E", "E"], "atoms_that_move_A": [["Ni", 1.72], ["Al", 1.17], ["Al", 1.17], ["Ni", 1.15], ["Ni", 1.08], ["Al", 0.86], ["Ni", 0.83], ["Ni", 0.83]], "Ni_at_the_top": {"height_A": -1.62, "neighbours_A": {"Al": [2.09, 2.12, 2.3, 2.3], "Ni": [2.33]}, "next_atom_beyond_those_A": 2.62, "Voronoi_volume_A3": 10.9, "Bader_charge_e": -2.12}, "top_over_its_two_ends_eV": {"r²SCAN": [0.44, 0.44]}, "top_over_the_lowest_form_eV": {"r²SCAN": 0.73}}, {"hop": 6, "between_forms": ["J", "B"], "atoms_that_move_A": [["Ni", 1.46], ["Ni", 1.39], ["Al", 1.29], ["Al", 1.09], ["Al", 1.05]], "Ni_at_the_top": {"height_A": -1.08, "neighbours_A": {"Al": [2.16, 2.22, 2.26, 2.52, 2.65], "Ni": [2.47, 2.57], "Ru": [2.59, 2.6]}, "next_atom_beyond_those_A": 3.03, "Voronoi_volume_A3": 11.4}, "top_over_its_two_ends_eV": {"r²SCAN": [0.18, 0.64]}, "top_over_the_lowest_form_eV": {"r²SCAN": 0.75}}], "lowest_route_along_[001]": {"hops_in_a_repeat": 6, "repeat_A": {"[001]": 11.45, "[1-10]": 4.05}, "highest_hop": 6, "migration_barrier_eV": {"r²SCAN": 0.75, "PBEsol": 0.7, "RPBE": 0.59}}, "lowest_route_along_[1-10]": {"hops_in_a_repeat": 7, "repeat_A": {"[001]": 0.0, "[1-10]": 8.1}, "highest_hop": 5, "migration_barrier_eV": {"r²SCAN": 0.73, "PBEsol": 0.66, "RPBE": 0.53}}}], "result": {"in the perfect crystal": {"migration_barrier_eV": {"r²SCAN": 0.37, "PBEsol": 0.33, "RPBE": 0.29}}, "along [001]": {"migration_barrier_eV": {"r²SCAN": 0.75, "PBEsol": 0.7, "RPBE": 0.59}}, "along [1-10]": {"migration_barrier_eV": {"r²SCAN": 0.73, "PBEsol": 0.66, "RPBE": 0.53}}, "segregation_energy_eV_negative_if_bound": {"r²SCAN": -3.08, "PBEsol": -3.03, "RPBE": -2.86}, "easiest_top_over_the_lowest_state_in_the_perfect_crystal_eV": {"r²SCAN": -2.35, "PBEsol": -2.37, "RPBE": -2.33}, "easiest_direction_less_the_perfect_crystal_eV": {"r²SCAN": 0.35, "PBEsol": 0.33, "RPBE": 0.24}, "agreement": "The methods agree on the sign. In r²SCAN, PBEsol and RPBE the migration barrier is higher along the interface. They span 0.11 eV, or 31% of the largest.", "with_the_segregation_energy_counted": {"about": "That difference plus the segregation energy is the change in the activation energy of the flux that this defect carries, while it's dilute and in equilibrium with the perfect crystal. A strongly bound one soon fills its sites, and then gains less. Another defect may carry more.", "easiest_direction_less_the_perfect_crystal_eV": {"r²SCAN": -2.73, "PBEsol": -2.7, "RPBE": -2.62}, "agreement": "The methods agree on the sign. In r²SCAN, PBEsol and RPBE that flux has a lower activation energy along the interface. They span 0.11 eV, or 4% of the largest."}, "log10_rates": {"about": "The common logarithm of (kT/h) exp(−E/kT), per second, with that migration barrier as E. The prefactor is assumed, and entropies and correlation are left out, so it may be off by a few powers of ten. It's for a defect that is already there.", "at_100_C": {"easiest direction": {"r²SCAN": 3.0, "PBEsol": 4.0, "RPBE": 5.7, "spread": 2.7}, "perfect crystal": {"r²SCAN": 7.9, "PBEsol": 8.4, "RPBE": 9.0, "spread": 1.1}}, "at_400_C": {"easiest direction": {"r²SCAN": 7.7, "PBEsol": 8.2, "RPBE": 9.2, "spread": 1.5}, "perfect crystal": {"r²SCAN": 10.4, "PBEsol": 10.7, "RPBE": 11.0, "spread": 0.6}}}}, "structures": {"of": "the Al interstitial, at the interface, relaxed in r²SCAN", "cell_A": [[0.0, 8.0993, 0.0], [-11.4542, -4.0497, 0.0], [-1.27, 0.0, 22.9982]], "interface_at_z_A": 11.5, "symbols": "Ni Ni Ni Ni Ni Ni Ni Ni Ru Ru Ru Ru Ru Ru Ru Ru Ru Ru Ru Ru Ru Ru Ru Al Al Al Al Al Al Al Al Ni Ni Ni Ni Ni Ni Ni Ni Ni Ni Ni Ni Ni Ni Ni Ni Ni Ni Ni Ni Ni Ni Ni Ni Ni Ni Ni Ni Ni Ni Ni Ni Ni Ni Ni Ni Ni Ni Ni Ni Ni Ni Ni Ni Ni Ni Ni Ni Ru Ru Ru Ru Ru Ru Ru Ru Ru Ru Ru Ru Ru Ru Ru Ru Ru Ru Ru Ru Ru Ru Ru Ru Ru Ru Ru Ru Ru Ru Ru Ru Ru Ru Ru Ru Ru Ru Ru Ru Ru Ru Ru Ru Ru Al Al Al Al Al Al Al Al Al Al Al Al Al Al Al Al Al Al Al Al Al Al Al Al Al Al Al Al Al Al Al Al Al Al Al Al Al Al Al Al Al Al Al Al Al Al Al Al Al", "lowest_form_A": [[1.39, -4.05, 21.4], [1.53, 0.0, 21.22], [4.17, -4.05, 21.22], [4.36, 0.0, 21.38], [7.34, -4.05, 21.25], [6.9, 0.0, 21.21], [9.78, -4.05, 21.24], [10.26, 0.0, 21.19], [-0.58, 0.0, 19.01], [8.52, -2.78, 18.96], [1.63, -6.74, 18.97], [-0.68, -5.37, 18.95], [8.53, 0.0, 19.09], [3.96, -5.38, 18.97], [1.66, -4.05, 18.96], [-0.68, -2.73, 18.95], [8.52, 2.78, 18.96], [6.16, -4.05, 19.04], [3.96, -2.72, 18.97], [1.63, -1.36, 18.97], [6.27, -1.28, 18.96], [3.89, 0.0, 18.99], [6.27, 1.28, 18.96], [2.85, -2.01, 21.18], [2.85, -6.09, 21.18], [5.68, -2.18, 21.18], [5.68, 2.18, 21.18], [8.58, -1.8, 21.19], [8.58, 1.8, 21.19], [0.02, -6.21, 21.17], [0.02, -1.89, 21.17], [2.68, -2.0, 0.23], [2.67, -6.1, 0.23], [5.56, -2.04, 0.23], [5.56, -6.05, 0.23], [8.42, -2.01, 0.2], [8.42, 2.02, 0.2], [11.27, -2.01, 0.2], [11.27, 2.02, 0.2], [2.66, 0.0, 2.23], [2.68, -4.04, 2.28], [5.55, 0.0, 2.26], [5.56, -4.04, 2.26], [8.43, 0.0, 2.27], [8.4, -4.05, 2.27], [11.25, 0.0, 2.26], [11.26, -4.04, 2.27], [2.66, -6.07, 4.27], [2.66, -2.02, 4.27], [5.54, 2.02, 4.27], [5.54, -2.02, 4.27], [8.4, 2.02, 4.29], [8.4, -2.01, 4.29], [-0.2, -2.02, 4.29], [-0.2, -6.07, 4.29], [2.66, -4.04, 6.27], [2.64, 0.0, 6.25], [5.58, -4.05, 6.35], [5.51, 0.0, 6.24], [8.37, -4.04, 6.32], [8.4, 0.0, 6.31], [-0.21, 0.0, 6.33], [-0.18, -4.04, 6.28], [2.66, -2.01, 8.33], [2.66, -6.08, 8.33], [5.49, -2.05, 8.3], [5.49, 2.05, 8.3], [8.4, -1.89, 8.32], [8.4, 1.9, 8.32], [-0.19, -6.11, 8.45], [-0.18, -1.98, 8.45], [2.85, 0.0, 10.35], [2.74, -4.04, 10.16], [5.33, 0.0, 10.05], [5.5, -4.05, 10.37], [8.17, -0.0, 10.32], [8.57, -2.95, 10.49], [0.43, -4.04, 10.48], [-2.88, -1.09, 10.49], [0.99, 0.0, 12.46], [10.09, -2.71, 12.69], [3.2, 1.32, 12.64], [0.9, -5.35, 12.68], [10.09, 0.01, 12.64], [5.5, -5.38, 12.63], [3.26, -4.04, 12.58], [0.9, -2.74, 12.68], [10.09, 2.71, 12.69], [7.76, -4.04, 12.62], [5.5, -2.71, 12.63], [3.2, -1.32, 12.64], [7.84, -1.37, 12.62], [5.52, 0.0, 12.56], [7.84, 1.38, 12.62], [-0.6, 0.0, 14.76], [8.54, -2.71, 14.76], [1.67, -6.75, 14.75], [-0.62, -5.4, 14.77], [8.53, 0.0, 14.76], [3.96, -5.4, 14.74], [1.7, -4.05, 14.74], [-0.62, -2.69, 14.77], [8.54, 2.71, 14.76], [6.24, -4.05, 14.75], [3.96, -2.7, 14.74], [1.67, -1.35, 14.75], [6.26, -1.34, 14.71], [3.97, 0.0, 14.71], [6.26, 1.34, 14.71], [0.92, 0.0, 16.84], [10.08, -2.71, 16.9], [3.2, 1.35, 16.87], [0.91, -5.39, 16.88], [10.06, 0.0, 16.84], [5.49, -5.41, 16.86], [3.21, -4.05, 16.88], [0.91, -2.7, 16.89], [10.08, 2.71, 16.9], [7.75, -4.05, 16.85], [5.49, -2.69, 16.86], [3.2, -1.34, 16.86], [7.78, -1.35, 16.88], [5.47, 0.0, 16.87], [7.78, 1.35, 16.88], [4.13, 0.0, 0.25], [4.12, -4.05, 0.27], [7.0, 0.0, 0.3], [7.0, -4.05, 0.21], [9.84, 0.0, 0.21], [9.84, -4.05, 0.3], [1.24, -4.05, 0.3], [1.22, 0.0, 0.19], [4.11, -6.07, 2.26], [4.11, -2.02, 2.26], [6.99, 2.03, 2.26], [6.99, -2.03, 2.26], [9.84, 2.03, 2.26], [9.84, -2.02, 2.26], [1.23, -2.02, 2.25], [1.23, -6.07, 2.25], [4.12, -4.04, 4.28], [4.09, 0.0, 4.25], [6.97, -4.05, 4.29], [6.98, 0.0, 4.27], [9.82, -4.04, 4.3], [9.83, 0.0, 4.29], [1.22, 0.0, 4.27], [1.24, -4.05, 4.27], [4.09, -2.03, 6.27], [4.09, -6.06, 6.27], [6.97, -2.02, 6.31], [6.97, 2.03, 6.31], [9.84, -2.02, 6.33], [9.83, 2.03, 6.33], [1.22, -6.08, 6.31], [1.22, -2.01, 6.31], [4.04, 0.0, 8.18], [4.12, -4.05, 8.28], [6.9, 0.0, 8.26], [7.04, -4.04, 8.5], [9.88, 0.0, 8.26], [9.71, -4.05, 8.3], [1.25, -4.05, 8.25], [4.09, -5.99, 10.41], [4.09, -2.1, 10.41], [6.64, 1.86, 10.44], [6.63, -1.86, 10.45], [10.13, 1.41, 10.52], [10.13, -1.4, 10.53], [1.4, -1.84, 10.43], [1.4, -6.24, 10.43], [-0.63, 0.0, 10.6], [1.24, 0.0, 8.34]], "top_of_the_easiest_route_A": [[1.39, -4.05, 21.4], [1.53, 0.0, 21.22], [4.17, -4.05, 21.22], [4.36, 0.0, 21.38], [7.34, -4.05, 21.25], [6.9, 0.0, 21.21], [9.78, -4.05, 21.24], [10.26, 0.0, 21.19], [-0.58, 0.0, 19.01], [8.52, -2.78, 18.96], [1.63, -6.74, 18.97], [-0.68, -5.37, 18.95], [8.53, 0.0, 19.09], [3.96, -5.38, 18.97], [1.66, -4.05, 18.96], [-0.68, -2.73, 18.95], [8.52, 2.78, 18.96], [6.16, -4.05, 19.04], [3.96, -2.72, 18.97], [1.63, -1.36, 18.97], [6.27, -1.28, 18.96], [3.89, 0.0, 18.99], [6.27, 1.28, 18.96], [2.85, -2.01, 21.18], [2.85, -6.09, 21.18], [5.68, -2.18, 21.18], [5.68, 2.18, 21.18], [8.58, -1.8, 21.19], [8.58, 1.8, 21.19], [0.02, -6.21, 21.17], [0.02, -1.89, 21.17], [2.67, -2.0, 0.22], [2.67, -6.1, 0.22], [5.56, -2.04, 0.22], [5.56, -6.05, 0.22], [8.41, -2.02, 0.19], [8.41, 2.02, 0.19], [11.26, -2.02, 0.19], [11.26, 2.02, 0.19], [2.65, 0.0, 2.22], [2.64, -4.05, 2.24], [5.54, 0.0, 2.27], [5.56, -4.05, 2.22], [8.43, 0.0, 2.27], [8.4, -4.05, 2.24], [11.24, 0.0, 2.26], [11.27, -4.05, 2.24], [2.64, -6.08, 4.25], [2.64, -2.02, 4.25], [5.52, 2.02, 4.24], [5.52, -2.02, 4.24], [8.42, 2.03, 4.27], [8.42, -2.02, 4.27], [-0.21, -2.03, 4.28], [-0.21, -6.07, 4.28], [2.65, -4.05, 6.24], [2.65, 0.0, 6.25], [5.42, -4.05, 6.13], [5.53, 0.0, 6.25], [8.46, -4.05, 6.2], [8.39, 0.0, 6.31], [-0.22, 0.0, 6.29], [-0.21, -4.05, 6.3], [2.68, -2.02, 8.3], [2.69, -6.08, 8.3], [5.52, -2.04, 8.32], [5.52, 2.04, 8.32], [8.34, -2.0, 8.4], [8.33, 2.0, 8.4], [-0.2, -6.08, 8.39], [-0.2, -2.02, 8.39], [2.77, 0.0, 10.34], [2.66, -4.05, 10.18], [5.42, 0.0, 10.13], [5.34, -4.05, 10.35], [8.14, 0.0, 10.41], [7.62, -4.05, 9.88], [0.2, -4.05, 10.41], [0.03, 0.0, 10.19], [0.98, 0.0, 12.55], [10.14, -2.68, 12.74], [3.18, 1.32, 12.63], [0.9, -5.33, 12.66], [10.07, 0.0, 12.54], [5.5, -5.39, 12.63], [3.29, -4.04, 12.57], [0.9, -2.76, 12.66], [10.14, 2.68, 12.74], [7.73, -4.04, 12.65], [5.5, -2.7, 12.63], [3.18, -1.31, 12.63], [7.84, -1.33, 12.67], [5.53, 0.0, 12.6], [7.84, 1.34, 12.67], [-0.59, 0.0, 14.8], [8.54, -2.7, 14.75], [1.67, -6.74, 14.74], [-0.62, -5.38, 14.79], [8.54, 0.0, 14.8], [3.96, -5.4, 14.74], [1.7, -4.05, 14.74], [-0.62, -2.72, 14.79], [8.54, 2.7, 14.75], [6.23, -4.05, 14.76], [3.96, -2.69, 14.74], [1.67, -1.35, 14.74], [6.26, -1.34, 14.73], [3.97, 0.0, 14.71], [6.26, 1.34, 14.73], [0.93, 0.0, 16.85], [10.07, -2.71, 16.9], [3.2, 1.35, 16.87], [0.91, -5.39, 16.88], [10.06, 0.0, 16.84], [5.49, -5.4, 16.86], [3.21, -4.05, 16.87], [0.91, -2.71, 16.89], [10.07, 2.71, 16.9], [7.75, -4.05, 16.85], [5.5, -2.69, 16.86], [3.2, -1.34, 16.86], [7.78, -1.35, 16.89], [5.47, 0.0, 16.88], [7.78, 1.36, 16.89], [4.12, 0.0, 0.25], [4.11, -4.05, 0.26], [7.0, 0.0, 0.3], [7.0, -4.05, 0.2], [9.84, 0.0, 0.2], [9.84, -4.05, 0.28], [1.23, -4.05, 0.28], [1.22, 0.0, 0.18], [4.1, -6.08, 2.24], [4.1, -2.02, 2.24], [6.98, 2.03, 2.24], [6.98, -2.02, 2.24], [9.84, 2.02, 2.24], [9.84, -2.02, 2.24], [1.22, -2.02, 2.24], [1.22, -6.08, 2.24], [4.06, -4.05, 4.2], [4.09, 0.0, 4.24], [6.97, -4.05, 4.24], [6.97, 0.0, 4.26], [9.85, -4.05, 4.24], [9.83, 0.0, 4.29], [1.22, 0.0, 4.26], [1.22, -4.05, 4.26], [4.08, -2.02, 6.26], [4.08, -6.08, 6.26], [6.96, -2.0, 6.25], [6.96, 2.01, 6.25], [9.82, -2.02, 6.34], [9.82, 2.02, 6.34], [1.22, -6.08, 6.29], [1.22, -2.02, 6.29], [4.07, 0.0, 8.23], [4.08, -4.05, 8.25], [6.94, -0.0, 8.28], [6.83, -4.05, 7.91], [9.81, 0.0, 8.33], [9.76, -4.05, 8.34], [1.23, -4.05, 8.25], [1.28, 0.0, 8.25], [4.1, -6.04, 10.4], [4.1, -2.06, 10.4], [6.81, 1.98, 10.47], [6.81, -1.98, 10.47], [9.91, 1.62, 10.45], [9.92, -1.62, 10.45], [1.37, -1.92, 10.39], [1.37, -6.17, 10.39], [9.42, -4.05, 10.94]]}, "notes_on_the_results": {"doubts": ["For the Al interstitial, at the interface: its lowest form has an atom on another element's site, and might come apart.", "For the Al interstitial, at the interface: its highest hop along [001] moves 5 atoms at once, by 6.3 Å in all, in a cell only 8.1 Å wide, so its barrier may depend on that width.", "For the Al interstitial, at the interface: its highest hop along [1-10] moves 8 atoms at once, by 8.8 Å in all, in a cell only 8.1 Å wide, so its barrier may depend on that width.", "For the Al interstitial, in the perfect crystal: its lowest form has an atom on another element's site, and might come apart."]}, "run_times": ["search for forms and paths on the learned potential PET-MAD (173 atoms): 6,326 s on 16 vCPUs (Intel Xeon).", "r²SCAN relaxations of forms, paths and saddles in the DFT code, 47 runs (129 to 173 atoms): 84 to 5,217 s each on 8 vCPUs (AMD EPYC, Intel Xeon).", "search for forms and paths on the learned potential PET-MAD, 17 runs (129 to 173 atoms): 3 to 4,792 s each on 8 vCPUs (AMD EPYC, Intel Xeon).", "r²SCAN single point, with a search for lower electronic states, in the DFT code, 24 runs (128 to 173 atoms): 28 to 69 s each on one H200.", "PBEsol stresses of the perfect crystal, for its lattice, in the DFT code (2 atoms): 5 s on 16 vCPUs (AMD EPYC).", "PBEsol single point, with a search for lower electronic states, in the DFT code, 7 runs (128 to 173 atoms): 16 to 36 s each on one H200.", "RPBE stresses of the perfect crystal, for its lattice, in the DFT code (2 atoms): 7 s on 16 vCPUs (AMD EPYC).", "RPBE single point, with a search for lower electronic states, in the DFT code, 5 runs (129 to 173 atoms): 18 to 34 s each on one H200.", "RPBE single point, with a search for lower electronic states, in the DFT code, 2 runs (128 to 172 atoms): 18 to 25 s each on one H100."]}